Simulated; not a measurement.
{"series": "Wet etching by H₃O⁺ (hydrolysis), with 3 further water molecules: M(OH)₂(H₂O)–AsH₂", "what_changes": "the element M", "about": "These values are gathered from the members' own records, and the series may have further members that aren't given here. A pair of members is compared in the methods that have both. The methods disagree on it if two put it in opposite orders, each by more than any stated margin, and it's otherwise too close to tell if one is within that margin. Signs are counted likewise. A percentage is null where the mean size is within the margin. Agreement between methods doesn't show that they're right.", "quantities": [{"quantity": "the free-energy barrier at 25 °C, in kJ/mol, as the largest rise from the separate reactants, their complex or an intermediate", "methods_and_checks": ["Each cluster is a free molecule, whose name gives the bond that breaks after a dash, or as atoms 1 and 2 of its SMILES, and one step's rate isn't a film's etch rate. The functionals' values are def2-TZVPD single points by PySCF 2.15.1, in SMD water unless another continuum is named, on B3LYP-D4's structures, which a learned potential proposed, and with B3LYP-D4's vibrations. Any CCSD(T) is Psi4 1.11's DLPNO, with MP2's correction to the basis limit and ωB97M-V's solvation. The separate reactants are the cluster alone, and the etchant with its waters, each at 1 mol/L but for water, which is pure. Every method's barrier is along the path whose top is the lowest found by ωB97M-V, though it may start from a minimum beside that path, and every method's highest free energy is on that same path, which needn't be the lowest by the other methods. These calculations missed their check against measurements. ωB97M-V's barriers are 13 kJ/mol (17%) off on average for molecules in water, and order 49 of 53 clearly different pairs rightly, but its differences are about as far off as the measured ones are large. Against films' etch rates it's 27 kJ/mol (30%) off for Si, Ge and their compounds, and 44 (54%) too low for metals' oxides. It orders only 24 of 35 clear pairs of films rightly, and wrongly makes nitride faster than silica in dilute HF, and Ge slower than Si in H₂O₂.", "A metal starts with at most four neighbours here, fewer than it has in many solids, and so may react far more easily than its film. Its levels include its uptake of water, which is taken to be fast, so they aren't like for like with a nonmetal's. It can take up only the case's own few waters, which it shares with any second metal, so it may still have too few.", "Water's own path also runs in such a bath, so a barrier above water's doesn't mean that this etchant slows the step."], "members": [{"member": "Al(OH)₂(H₂O)–AsH₂", "note": "Hydrolysis.", "ωB97M-V": 42.5, "ωB97M-V in C-PCM": 51.0}, {"member": "Ga(OH)₂(H₂O)–AsH₂", "note": "Hydrolysis.", "ωB97M-V": 73.2, "PBE0-D3(BJ)": 62.4, "r²SCAN-D4": 60.8, "LC-ωPBE-D3(BJ)": 55.6, "CCSD(T)": 78.7, "ωB97M-V in C-PCM": 84.2}, {"member": "In(OH)₂(H₂O)–AsH₂", "note": "Hydrolysis.", "ωB97M-V": 100.6, "PBE0-D3(BJ)": 88.7, "r²SCAN-D4": 87.1, "LC-ωPBE-D3(BJ)": 79.9, "CCSD(T)": 106.5, "ωB97M-V in C-PCM": 110.4}]}, {"quantity": "the path's highest free energy above the separate reactants at 25 °C, in kJ/mol", "methods_and_checks": ["Each cluster is a free molecule, whose name gives the bond that breaks after a dash, or as atoms 1 and 2 of its SMILES, and one step's rate isn't a film's etch rate. The functionals' values are def2-TZVPD single points by PySCF 2.15.1, in SMD water unless another continuum is named, on B3LYP-D4's structures, which a learned potential proposed, and with B3LYP-D4's vibrations. Any CCSD(T) is Psi4 1.11's DLPNO, with MP2's correction to the basis limit and ωB97M-V's solvation. The separate reactants are the cluster alone, and the etchant with its waters, each at 1 mol/L but for water, which is pure. Every method's barrier is along the path whose top is the lowest found by ωB97M-V, though it may start from a minimum beside that path, and every method's highest free energy is on that same path, which needn't be the lowest by the other methods. These calculations missed their check against measurements. ωB97M-V's barriers are 13 kJ/mol (17%) off on average for molecules in water, and order 49 of 53 clearly different pairs rightly, but its differences are about as far off as the measured ones are large. Against films' etch rates it's 27 kJ/mol (30%) off for Si, Ge and their compounds, and 44 (54%) too low for metals' oxides. It orders only 24 of 35 clear pairs of films rightly, and wrongly makes nitride faster than silica in dilute HF, and Ge slower than Si in H₂O₂.", "A metal starts with at most four neighbours here, fewer than it has in many solids, and so may react far more easily than its film. Its levels include its uptake of water, which is taken to be fast, so they aren't like for like with a nonmetal's. It can take up only the case's own few waters, which it shares with any second metal, so it may still have too few.", "Water's own path also runs in such a bath, so a barrier above water's doesn't mean that this etchant slows the step."], "members": [{"member": "Al(OH)₂(H₂O)–AsH₂", "ωB97M-V": 30.4, "ωB97M-V in C-PCM": 35.1}, {"member": "Ga(OH)₂(H₂O)–AsH₂", "ωB97M-V": 62.3, "PBE0-D3(BJ)": 45.4, "r²SCAN-D4": 44.0, "LC-ωPBE-D3(BJ)": 48.9, "CCSD(T)": 71.8, "ωB97M-V in C-PCM": 67.0}, {"member": "In(OH)₂(H₂O)–AsH₂", "ωB97M-V": 60.1, "PBE0-D3(BJ)": 50.5, "r²SCAN-D4": 43.1, "LC-ωPBE-D3(BJ)": 48.3, "CCSD(T)": 72.3, "ωB97M-V in C-PCM": 58.0}]}]}